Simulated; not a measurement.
{"material": "Fm-3m LaS(100) on P4₁2₁2 TeO₂(101)", "family": "metals on semiconductors and insulators", "design": {"substrate": "TeO2", "film": "LaS", "fit": 1}, "method": "One abrupt interface between two stoichiometric slabs in vacuum, at 0 K, with the film strained to the substrate. Indices are on the axes of each space group's standard setting. Each crystal was relaxed beforehand in r²SCAN+rVV10 in VASP. The learned potential PET-MAD ranked its faces and endings, and with D3 chose the arrangement, and but for magnetic metals and some other magnets set the film's thinning and inner displacements and each slab's far face, which DFT holds as they are. r²SCAN+rVV10 in our DFT code (PAW, 480 eV, dipole correction) relaxed up to 6 Å on each side of the interface, and the same atoms of each slab alone, for up to three pairs of endings. The values are those of the pair with the highest work of separation less the cost of its two cuts, which is the potential's less what the bare slabs gain in DFT. Band edges are those of the unstrained bulk crystals in HSE06, plus any spin–orbit shift from r²SCAN in VASP, lined up by the atoms' potentials in each slab's middle, and followed to the interface along any field there.", "check_against_measurements": {"summary": "The barriers were compared with published measurements on 249 pairs, whatever face was measured and with a pair's two barriers related by its measured gap, and were 0.45 eV off for electrons and 0.53 for holes (root mean square), with the largest misses on wide gaps. Their differences between two substrates under one metal beat predicting none, though for electrons only narrowly without the gaps of over 5 eV, but those between two metals on one substrate didn't: they were 0.44 eV off against 0.38, though 70% of those measured at 0.2 eV or more had the right sign. The works were compared with those of 62 pairs, mostly from liquid drops on ceramics or glass and then raised by 28% (the median by which the solid metals' calculated surface energies exceed their liquids' measured surface tensions), and were 0.76 J/m² too high on average, most of all on nitrides, SiC and diamond, and their differences were worse than predicting none (1.04 against 0.54 J/m²). The dipole is unchecked. Where two metals' barriers were calculated to differ by 0.65 eV or more, the measured difference was typically a third of that, so a ranking of metals is the calculation's, and may not hold in real contacts. The 25 electron barriers that were calculated at 0.6 eV or less, with 1.5 eV or more for holes, were 0.5 eV too low on average. About a fifth of the library was added after this comparison: most of its magnets, ordered alloys and semimetals, every crystal of over 24 atoms, and those with Pr, Nd or a noble gas. Eleven electron barriers with those metals, seven of them Cr's, were then 0.77 eV off, or 0.43 without Cr on BN, which was 2.2 eV too low. Three more were stopped unfinished.", "properties": {"electron barrier": {"bar": "missed, with an error in a change of substrate of 0.63 eV, against a bar of 0.40 and 1.31 for predicting no change", "least_change_taken_as_resolved": "0.65 eV"}, "hole barrier": {"bar": "missed, with an error in a change of substrate of 0.80 eV, against a bar of 0.40 and 1.71 for predicting no change", "least_change_taken_as_resolved": "0.8 eV"}}, "failed": {"a barrier's change between two metals on one substrate": "an error of 0.44 eV, against a bar of 0.40 and 0.38 for predicting no change", "work of separation": "an error in a change of 1.04 J/m², against a bar of 0.45 and 0.54 for predicting no change"}}, "warnings": ["Nothing tests how far the two crystals would react in time, or whether this interface could be grown. Other faces, endings or oxygen contents can give very different values."], "caution": "Some of these results are doubtful; see the notes after them.", "substrate": {"formula": "TeO2", "space_group": "P4_12_12", "lattice_lengths_A": [4.776, 4.776, 7.6], "face": "(101)", "cells_in_the_ending": 1, "outer_planes_before_relaxing": "TeO₂, TeO at 0.9 Å, O at 1.2 Å, TeO at 1.7 Å", "on_the_relaxed_bare_face": "each element's outermost atom lies at a depth of 0.0 Å for O and 0.1 Å for Te", "hse06_gap_eV": 4.13, "r2scan_rvv10_gap_without_spin_orbit_coupling_eV": 3.46, "spin_orbit_coupling_included": true, "bare_ionisation_energy_eV": 7.07, "bare_electron_affinity_eV": 2.94}, "film": {"formula": "LaS", "space_group": "Fm-3m", "lattice_lengths_A": [5.866, 5.866, 5.866], "face": "(100)", "cells_in_the_ending": 1, "outer_planes_before_relaxing": "LaS, LaS at 2.9 Å", "on_the_relaxed_bare_face": "each element's outermost atom lies at a depth of 0.0 Å for S and 0.2 Å for La", "note": "The lattice lengths are the unstrained crystal's, and the bare levels the strained film's.", "bare_work_function_eV": 2.02}, "fit": "5 cells of LaS(100) on 2 of TeO₂(101), with [031] along [10-1], in 85.7 Å² and 160 atoms; the film is strained by +3.0% and −3.2% in the plane and +0.2% along its normal", "values": {"electron_barrier_eV": 1.18, "hole_barrier_eV": 2.94, "work_of_separation_J_per_m2": 2.7, "shortest_distance_across_A": 2.24, "interface_dipole_eV": -2.1}, "standard_errors": {}, "definitions": {"electron_barrier_eV": "The substrate's conduction edge less the Fermi level.", "hole_barrier_eV": "The Fermi level less the substrate's valence edge.", "work_of_separation_J_per_m2": "The energy to part the interface into two relaxed slabs, with the film still strained.", "shortest_distance_across_A": "The shortest distance between an atom of the substrate and one of the film.", "interface_dipole_eV": "How far joining raises the film's levels against the substrate's, from where a common vacuum level puts them."}, "search": ["the learned potential PET-MAD, with D3's dispersion, relaxed 32 placings, and has a work of separation of 2.63 J/m² for this one", "TeO₂ ends, before relaxing and in one cell of its face, in TeO₂, TeO at 0.9 Å, O at 1.2 Å, TeO at 1.7 Å", "LaS ends, before relaxing and in one cell of its face, in LaS, LaS at 2.9 Å"], "other_endings": [], "bonding": "shortest distance across 2.24 Å (La–O, the film's atom first); contacts within 1.17 times their covalent radii and 0.7 Å of both atoms' shortest: La–O 17.5 per nm² at 2.24–2.56 Å, S–Te 1.2 per nm² at 2.64 Å", "structure": {"cell_A": [[0.0, 8.976, 0.0], [-9.552, 0.0, 0.0], [0.0, 0.0, 44.8]], "symbols": "Te O O O Te O O Te O O O Te Te O O O Te O O Te O O O Te Te O O O Te O O Te O O O Te Te O O O Te O O Te O O O Te Te O O O Te O O Te O O O Te Te O O O Te O O Te O O O Te Te O O O Te O O Te O O O Te Te O O O Te O O Te O O O Te Te O O O Te O O Te O O O Te Te O O O Te O O Te O O O Te La S La S La S La S La S La S La S La S La S La S La S La S La S La S La S La S La S La S La S La S", "substrate_atoms": 120, "positions_from_the_learned_potential_A": [[-0.04, 7.47, 7.06], [-4.05, 5.41, 7.2], [-0.91, 0.23, 6.96], [-0.75, 2.97, 7.46], [-2.1, 1.7, 7.79], [-1.4, 6.71, 8.14], [-3.74, 8.15, 8.55], [-4.61, 4.39, 8.68], [-3.21, 3.12, 8.94], [-3.16, 5.57, 9.83], [-1.66, 1.05, 9.53], [-2.5, 7.32, 9.82], [-0.09, 1.4, 10.97], [-4.12, 7.74, 11.13], [-0.65, 3.18, 11.18], [-1.15, 5.8, 11.69], [-2.28, 4.29, 11.99], [-1.23, 0.51, 12.19], [-3.62, 1.86, 12.61], [-4.67, 7.05, 12.82], [-3.54, 5.57, 13.1], [-3.04, 8.14, 13.63], [-1.73, 3.69, 13.69], [-2.5, 0.96, 13.83], [-0.11, 3.95, 15.02], [-4.12, 1.22, 15.16], [-0.66, 5.74, 15.22], [-1.16, 8.32, 15.75], [-2.28, 6.83, 16.03], [-1.23, 3.05, 16.24], [-3.62, 4.4, 16.66], [-4.67, 0.62, 16.86], [-3.54, 8.11, 17.15], [-3.04, 1.71, 17.67], [-1.73, 6.23, 17.74], [-2.5, 3.5, 17.87], [-0.11, 6.49, 19.07], [-4.12, 3.76, 19.2], [-0.66, 8.29, 19.27], [-1.16, 1.88, 19.79], [-2.28, 0.4, 20.08], [-1.23, 5.59, 20.28], [-3.62, 6.94, 20.7], [-4.66, 3.23, 20.94], [-3.55, 1.69, 21.16], [-3.12, 4.29, 21.75], [-1.8, 8.75, 21.79], [-2.45, 6.05, 21.91], [-0.15, 0.1, 23.33], [-4.05, 6.54, 23.45], [-1.05, 1.77, 23.68], [-1.26, 4.43, 23.7], [-2.36, 2.96, 24.68], [-1.15, 7.89, 24.4], [-3.18, 1.66, 26.2], [-4.97, 6.02, 25.02], [-3.61, 4.86, 25.79], [-4.33, 7.23, 26.5], [-1.19, 3.37, 26.12], [-1.27, 8.14, 26.66], [-4.82, 7.47, 7.06], [-8.83, 5.41, 7.2], [-5.68, 0.23, 6.96], [-5.52, 2.97, 7.46], [-6.88, 1.7, 7.79], [-6.18, 6.71, 8.14], [-8.52, 8.15, 8.55], [-9.38, 4.39, 8.68], [-7.99, 3.12, 8.94], [-7.93, 5.57, 9.83], [-6.44, 1.05, 9.53], [-7.28, 7.32, 9.82], [-4.87, 1.4, 10.97], [-8.89, 7.74, 11.13], [-5.42, 3.18, 11.18], [-5.92, 5.8, 11.69], [-7.05, 4.29, 11.99], [-6.01, 0.51, 12.19], [-8.4, 1.86, 12.61], [-9.44, 7.05, 12.82], [-8.32, 5.57, 13.1], [-7.82, 8.14, 13.63], [-6.51, 3.69, 13.69], [-7.27, 0.96, 13.83], [-4.88, 3.95, 15.02], [-8.9, 1.22, 15.16], [-5.43, 5.74, 15.22], [-5.93, 8.32, 15.75], [-7.05, 6.83, 16.03], [-6.01, 3.05, 16.24], [-8.4, 4.4, 16.66], [-9.44, 0.62, 16.86], [-8.32, 8.11, 17.15], [-7.82, 1.71, 17.67], [-6.51, 6.23, 17.74], [-7.27, 3.5, 17.87], [-4.88, 6.49, 19.07], [-8.9, 3.76, 19.2], [-5.43, 8.29, 19.27], [-5.93, 1.88, 19.79], [-7.05, 0.4, 20.08], [-6.01, 5.59, 20.28], [-8.4, 6.94, 20.7], [-9.43, 3.11, 20.9], [-8.34, 1.6, 21.22], [-7.73, 4.16, 21.64], [-6.38, 8.84, 21.87], [-7.31, 5.97, 21.93], [-4.69, 0.16, 22.87], [-8.95, 6.07, 23.12], [-5.03, 2.0, 23.26], [-5.81, 4.4, 23.7], [-6.78, 2.82, 24.08], [-5.41, 8.8, 24.56], [-8.36, 0.57, 24.7], [-0.01, 5.4, 24.8], [-8.15, 4.1, 25.12], [-8.09, 5.9, 27.17], [-6.22, 2.5, 25.9], [-7.81, 7.85, 25.78], [-4.24, 3.02, 37.59], [-7.11, 3.91, 37.84], [-7.1, 3.91, 34.79], [-4.24, 3.02, 34.78], [-4.27, 3.02, 31.66], [-7.12, 3.91, 31.84], [-7.31, 3.92, 27.55], [-4.36, 3.06, 28.85], [-0.42, 4.81, 37.59], [-3.29, 5.71, 37.84], [-3.28, 5.71, 34.79], [-0.42, 4.81, 34.78], [-0.44, 4.79, 31.83], [-3.27, 5.69, 31.84], [-3.31, 5.83, 27.99], [-0.64, 4.78, 29.05], [-2.33, 8.4, 37.59], [-5.2, 0.32, 37.84], [-5.19, 0.32, 34.79], [-2.33, 8.4, 34.78], [-2.35, 8.4, 31.85], [-5.22, 0.35, 31.86], [-4.97, 0.52, 26.77], [-2.48, 8.46, 29.08], [-8.06, 1.22, 37.59], [-1.38, 2.12, 37.84], [-1.37, 2.12, 34.79], [-8.06, 1.22, 34.78], [-8.06, 1.25, 31.68], [-1.41, 2.11, 31.8], [-1.64, 2.12, 28.03], [-8.23, 1.34, 28.87], [-6.15, 6.61, 37.59], [-9.02, 7.5, 37.84], [-9.02, 7.5, 34.79], [-6.15, 6.61, 34.78], [-6.1, 6.6, 31.84], [-9.0, 7.5, 31.8], [-8.7, 7.35, 28.74], [-5.96, 6.45, 29.15]], "relaxed_positions_A": [[-0.04, 7.47, 7.06], [-4.05, 5.41, 7.2], [-0.91, 0.23, 6.96], [-0.75, 2.97, 7.46], [-2.1, 1.7, 7.79], [-1.4, 6.71, 8.14], [-3.74, 8.15, 8.55], [-4.61, 4.39, 8.68], [-3.21, 3.12, 8.94], [-3.16, 5.57, 9.83], [-1.66, 1.05, 9.53], [-2.5, 7.32, 9.82], [-0.09, 1.4, 10.97], [-4.12, 7.74, 11.13], [-0.65, 3.18, 11.18], [-1.15, 5.8, 11.69], [-2.28, 4.29, 11.99], [-1.23, 0.51, 12.19], [-3.62, 1.86, 12.61], [-4.67, 7.05, 12.82], [-3.54, 5.57, 13.1], [-3.04, 8.14, 13.63], [-1.73, 3.69, 13.69], [-2.5, 0.96, 13.83], [-0.11, 3.95, 15.02], [-4.12, 1.22, 15.16], [-0.66, 5.74, 15.22], [-1.16, 8.32, 15.75], [-2.28, 6.83, 16.03], [-1.23, 3.05, 16.24], [-3.62, 4.4, 16.66], [-4.67, 0.62, 16.86], [-3.54, 8.11, 17.15], [-3.04, 1.71, 17.67], [-1.73, 6.23, 17.74], [-2.5, 3.5, 17.87], [-0.11, 6.49, 19.07], [-4.12, 3.76, 19.2], [-0.66, 8.29, 19.27], [-1.16, 1.88, 19.79], [-2.28, 0.4, 20.08], [-1.23, 5.59, 20.28], [-3.62, 6.94, 20.7], [-4.71, 3.24, 20.9], [-3.62, 1.68, 21.07], [-3.11, 4.28, 21.75], [-1.74, 8.76, 21.76], [-2.5, 6.03, 21.94], [-0.81, 0.69, 23.45], [-3.82, 6.25, 23.79], [-2.44, 1.72, 23.54], [-1.12, 4.01, 23.92], [-2.85, 3.36, 24.7], [-1.54, 8.1, 24.21], [-3.1, 1.89, 25.97], [-5.31, 6.3, 24.98], [-4.87, 4.86, 26.19], [-4.57, 7.33, 26.47], [-2.0, 4.13, 26.33], [-1.66, 8.03, 26.34], [-4.82, 7.47, 7.06], [-8.83, 5.41, 7.2], [-5.68, 0.23, 6.96], [-5.52, 2.97, 7.46], [-6.88, 1.7, 7.79], [-6.18, 6.71, 8.14], [-8.52, 8.15, 8.55], [-9.38, 4.39, 8.68], [-7.99, 3.12, 8.94], [-7.93, 5.57, 9.83], [-6.44, 1.05, 9.53], [-7.28, 7.32, 9.82], [-4.87, 1.4, 10.97], [-8.89, 7.74, 11.13], [-5.42, 3.18, 11.18], [-5.92, 5.8, 11.69], [-7.05, 4.29, 11.99], [-6.01, 0.51, 12.19], [-8.4, 1.86, 12.61], [-9.44, 7.05, 12.82], [-8.32, 5.57, 13.1], [-7.82, 8.14, 13.63], [-6.51, 3.69, 13.69], [-7.27, 0.96, 13.83], [-4.88, 3.95, 15.02], [-8.9, 1.22, 15.16], [-5.43, 5.74, 15.22], [-5.93, 8.32, 15.75], [-7.05, 6.83, 16.03], [-6.01, 3.05, 16.24], [-8.4, 4.4, 16.66], [-9.44, 0.62, 16.86], [-8.32, 8.11, 17.15], [-7.82, 1.71, 17.67], [-6.51, 6.23, 17.74], [-7.27, 3.5, 17.87], [-4.88, 6.49, 19.07], [-8.9, 3.76, 19.2], [-5.43, 8.29, 19.27], [-5.93, 1.88, 19.79], [-7.05, 0.4, 20.08], [-6.01, 5.59, 20.28], [-8.4, 6.94, 20.7], [-9.41, 3.13, 20.9], [-8.31, 1.62, 21.18], [-7.78, 4.18, 21.57], [-6.33, 8.86, 21.82], [-7.33, 5.97, 21.97], [-4.66, 0.28, 22.81], [-8.81, 5.93, 23.38], [-5.19, 2.08, 23.13], [-6.15, 4.49, 23.76], [-6.93, 2.8, 24.08], [-5.35, 8.77, 24.47], [-9.74, 1.34, 25.32], [0.05, 5.25, 25.03], [-8.38, 3.73, 25.4], [-7.96, 5.96, 26.54], [-6.06, 2.51, 25.75], [-8.06, 9.04, 25.23], [-4.09, 2.93, 37.39], [-6.96, 3.83, 37.64], [-6.95, 3.83, 34.59], [-4.09, 2.94, 34.58], [-4.09, 2.92, 31.53], [-6.96, 3.82, 31.67], [-6.94, 4.05, 27.43], [-4.12, 2.9, 28.76], [-0.27, 4.73, 37.39], [-3.14, 5.63, 37.64], [-3.13, 5.63, 34.59], [-0.27, 4.73, 34.58], [-0.27, 4.72, 31.57], [-3.13, 5.61, 31.63], [-3.32, 5.63, 27.81], [-0.3, 4.69, 28.8], [-2.18, 8.32, 37.39], [-5.05, 0.24, 37.64], [-5.04, 0.24, 34.59], [-2.18, 8.32, 34.58], [-2.19, 8.32, 31.65], [-5.06, 0.25, 31.68], [-4.9, 0.64, 26.74], [-2.06, 8.26, 28.94], [-7.91, 1.14, 37.39], [-1.22, 2.04, 37.64], [-1.22, 2.04, 34.59], [-7.91, 1.14, 34.58], [-7.9, 1.17, 31.45], [-1.22, 2.04, 31.64], [-1.28, 2.11, 27.5], [-7.98, 1.31, 28.64], [-6.0, 6.52, 37.39], [-8.87, 7.42, 37.64], [-8.86, 7.42, 34.59], [-6.0, 6.53, 34.58], [-5.98, 6.52, 31.66], [-8.84, 7.44, 31.58], [-8.63, 7.37, 28.16], [-6.01, 6.42, 28.97]], "largest_force_eV_per_A": 0.113}, "notes_on_the_results": {"known_limit": "Against measurements of liquid metals on crystals with a gap, this method's works of separation did worse than predicting no change. They are those of ideal, clean faces, and can be many times the measured ones, above all on diamond, SiC and nitrides. ", "warnings": ["The joined cell has rearranged, moving an atom of O in TeO₂ by 1.9 Å and an atom of La in LaS by 2.0 Å, and another search could end elsewhere.", "The crystals have begun to react or mix, and the values include that. These atoms have lost at least half of their shortest bonds to their own crystal, and are bonded to the other: 5 O of TeO₂ (from Te to La), 1 Te of TeO₂ (from O to S), 1 Te of TeO₂ (from O to La) and 1 La of LaS (from S to O)."]}, "run_times": ["structure search with the learned potential PET-MAD and D3 (160 atoms): 539 s on 16 vCPUs (AMD EPYC).", "r²SCAN+rVV10 potentials and edges of a bulk crystal in our DFT code (12 atoms): 5 s on 16 vCPUs (AMD EPYC).", "HSE06 band edges of a bulk crystal in our DFT code (12 atoms): 10 s on 16 vCPUs (AMD EPYC).", "r²SCAN+rVV10 relaxation of a slab in our DFT code, 4 runs (40 to 160 atoms): 31 to 1,107 s each on 16 vCPUs (AMD EPYC).", "r²SCAN+rVV10 single point of a slab in our DFT code, 3 runs (40 to 160 atoms): 32 to 271 s each on 16 vCPUs (AMD EPYC)."]}